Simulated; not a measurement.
{"series": "Adsorption of the compounds MF3 on hydroxylated monoclinic ZrO₂(-111), with 4.5 bridging OH per nm²", "what_changes": "the central atom M", "about": "These values are gathered from the members' own records, and the series may have further members that aren't given here. A pair of members is compared in the methods that have both. The methods disagree on it if two put it in opposite orders, each by more than any stated margin, and it's otherwise too close to tell if one is within that margin. Signs are counted likewise. A percentage is null where the mean size is within the margin. Agreement between methods doesn't show that they're right.", "quantities": [{"quantity": "adsorption energy, in eV", "methods_and_checks": ["Plane-wave PAW DFT, with one adsorbate in a periodic slab's cell. A learned potential proposed the poses, r²SCAN+rVV10 relaxed the best, and the other functionals took its lowest structure, which they relaxed again on metals and left as it was elsewhere, so another form may be lower in them. Each value is for the lowest structure found in which the adsorbate stays whole, counted from the clean slab and the free adsorbate, and is negative for binding. A member that reacted in every start, or in effect in its lowest structure, is missing. Reactions weren't searched for and no barrier was calculated, so a member with no remark on a lower product may be only metastable too. Members can also differ in their cell, as each one's coverage shows, and unlike surfaces in their slab's thickness and in how fully they're ended."], "members": [{"member": "BF3", "note": "0.8 per nm²; B bonded to the surface's O at 1.43 Å, hydrogen-bonded, with 1 Zr–O bond of the slab opened; its class is unchecked against measurements", "r²SCAN+rVV10": -2.29, "rev-vdW-DF2": -1.9, "RPBE-D3": -1.52, "HSE06-D3": -2.19, "ωB97M-V": -2.32}, {"member": "NF3", "note": "0.8 per nm²; N bonded to the surface's Zr at 2.69 Å; the search also met a lower product of a reaction, at -5.49 eV in r²SCAN+rVV10; its class is unchecked against measurements", "r²SCAN+rVV10": -0.46, "rev-vdW-DF2": -0.33, "RPBE-D3": -0.19, "HSE06-D3": -0.37, "ωB97M-V": -0.46}, {"member": "ClF3", "note": "0.8 per nm²; F bonded to the surface's Zr at 2.15 Å, hydrogen-bonded; the search also met a lower product of a reaction, at -3.01 eV in r²SCAN+rVV10; its class is unchecked against measurements", "r²SCAN+rVV10": -1.68, "rev-vdW-DF2": -1.57, "RPBE-D3": -1.23, "HSE06-D3": -1.4, "ωB97M-V": -1.25}], "agreement": {"margin": 0.05, "all methods": {"on_each_member's_sign": {"agree": 3, "disagree": 0}, "on_each_pair's_order": {"agree": 3, "disagree": 0}}, "rev-vdW-DF2 against r²SCAN+rVV10": {"on_each_member's_sign": {"agree": 3, "disagree": 0}, "on_each_pair's_order": {"agree": 3, "disagree": 0}, "mean_difference": 0.21, "mean_absolute_difference_as_percent_of_the_mean_size": 14.2, "mean_absolute_difference_in_changes_between_members_as_percent_of_their_mean_size": 15.3}, "RPBE-D3 against r²SCAN+rVV10": {"on_each_member's_sign": {"agree": 3, "disagree": 0}, "on_each_pair's_order": {"agree": 3, "disagree": 0}, "mean_difference": 0.497, "mean_absolute_difference_as_percent_of_the_mean_size": 33.6, "mean_absolute_difference_in_changes_between_members_as_percent_of_their_mean_size": 27.3}, "HSE06-D3 against r²SCAN+rVV10": {"on_each_member's_sign": {"agree": 3, "disagree": 0}, "on_each_pair's_order": {"agree": 3, "disagree": 0}, "mean_difference": 0.157, "mean_absolute_difference_as_percent_of_the_mean_size": 10.6, "mean_absolute_difference_in_changes_between_members_as_percent_of_their_mean_size": 10.4}, "ωB97M-V against r²SCAN+rVV10": {"on_each_member's_sign": {"agree": 3, "disagree": 0}, "on_each_pair's_order": {"agree": 3, "disagree": 0}, "mean_difference": 0.133, "mean_absolute_difference_as_percent_of_the_mean_size": 10.4, "mean_absolute_difference_in_changes_between_members_as_percent_of_their_mean_size": 25.1}}}]}